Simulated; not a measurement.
{"formula": "MnRu5Al6", "space_group": "Immm", "property": "altermagnetism and spin splitting", "method": {"name": "r²SCAN", "program": "dft", "known_error": "Its classing of a given order agreed with a second analysis for all 137 antiferromagnets in our tests, so it is as sure as the calculated order and structure."}, "notes": ["The remaining notes are on the crystal's structure and ground state.", "r²SCAN can give a metal moments that are too large, or that the real one lacks, and can choose the wrong order."], "structure": {"cell": {"a": 4.214, "b": 6.061, "c": 12.595}, "sites": [["Mn", "2a", 0, 0, 0], ["Ru", "2d", 0.5, 0, 0.5], ["Ru", "4i", 0, 0, 0.3305], ["Ru", "4j", 0.5, 0, 0.152], ["Al", "4h", 0, 0.2261, 0.5], ["Al", "8l", 0, 0.262, 0.1731]], "relaxed_in": "r²SCAN", "starting_structure": "a guess, made by putting other elements into another crystal's structure, and relaxing or resizing it with learned potentials"}, "values": {"is_altermagnet": false, "largest_spin_moment_within_a_sphere_μB": 3.58}, "ground_state": {"method": "r²SCAN", "program": "dft", "energy_above_hull_meV_per_atom": 0, "magnetic_order": "antiferromagnetic"}, "notes_on_the_results": {"notes": ["In the calculated order, spins are opposed in all of the Mn–Mn pairs at 4.21 Å and in all at 6.06 Å. The real crystal's pattern can be another.", "It isn't an altermagnet, since a translation takes one spin's atoms to the other's, which makes the two spins' bands the same at every k-point. None of the orders that were searched is one."]}}